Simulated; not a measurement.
{"formula": "Mg2Se3O8", "space_group": "C2/c", "property": "orbital make-up of the electronic states", "method": {"name": "r²SCAN, with Löwdin's projections of the states", "program": "our DFT code", "known_error": "In our tests on 61 crystals, our DFT code and VASP agreed within 0.05 eV on a centre and 1 point on a share nine times in ten, but another choice of orbitals often changes a share by 10 to 60% of itself, and typically moves a centre by 0.1 eV, or by 0.3 for an early metal's d and 0.7 for a metal's p."}, "notes": ["Our DFT code projects the states on free atoms' orbitals, made orthogonal by Löwdin's method, and our own script averages over energy, so counts and shares are approximate.", "A shell's centre is the mean energy of the middle 80% of its filled states, over all its element's atoms, and its marks are the means around their 10% and 90% points. Its count includes its share of the bonds, so a formally empty shell has one too.", "What a shell has below the lowest energy that is counted, as in the 2s bands of N, O and F, is left out, so its count can be short.", "Energies are from the valence-band top, and states are counted down to −12 eV. A shell may have gaps between its marks, so its centre is a mean and needn't be a level. Weight in a distant band can pull a mark far out, and the centre too.", "The shares of the highest filled and the lowest empty state are means over any states that are degenerate with them. Those within 0.3 eV can differ, since a flatter band nearby can outweigh that state.", "The rest of the states lies in shells that aren't named, such as most elements' outer s, or in no orbital, as between the atoms. Most metals' empty p shells aren't projected on, so their neighbours' counts and shares take in part of that weight.", "These states are calculated without spin–orbit coupling, which would split Se 4p.", "The remaining notes are on the crystal's structure and ground state.", "The gap in r²SCAN is typically 20 to 30% too narrow, by our tests."], "caution": "The crystal's structure or ground state is in some doubt; see the notes after the results.", "values": {"filled_shells": {"Se 4p": {"electrons_per_atom": 2.1, "centre_eV": -4.61, "lower_mark_eV": -6.9, "upper_mark_eV": -1.1}, "O 2p": {"electrons_per_atom": 5.0, "centre_eV": -2.53, "lower_mark_eV": -6.0, "upper_mark_eV": -0.5}}, "shares_within_0.3_eV_of_the_valence_band_top_percent": {"O 2p": 80, "Se 4p": 10, "the rest": 10}, "shares_within_0.3_eV_of_the_conduction_band_bottom_percent": {"Se 4p": 59, "O 2p": 23, "the rest": 18}, "shares_of_the_highest_filled_state_percent": {"O 2p": 76, "Se 4p": 12, "the rest": 11}, "shares_of_the_lowest_empty_state_percent": {"Se 4p": 59, "O 2p": 22, "the rest": 19}}, "structure": {"cell": {"a": 12.593, "b": 5.251, "c": 11.558, "beta": 100.65}, "sites": [["Mg", "8f", 0.2355, 0.1637, 0.3567], ["Se", "4e", 0, 0.8831, 0.25], ["Se", "8f", 0.1463, 0.1405, 0.0682], ["O", "8f", 0.0773, 0.0771, 0.344], ["O", "8f", 0.1129, 0.1378, 0.637], ["O", "8f", 0.2035, 0.3171, 0.1875], ["O", "8f", 0.2421, 0.4929, 0.4664]], "relaxed_in": "r²SCAN", "starting_structure": "a guess, made by putting other elements into another crystal's structure, and relaxing or resizing it with learned potentials"}, "ground_state": {"method": "r²SCAN", "program": "our DFT code", "energy_above_hull_meV_per_atom": 21, "magnetic_order": "none"}, "notes_on_the_results": {"notes": ["The remaining notes are on the crystal's structure and ground state.", "Learned potentials relaxed some other structures of this formula and put them higher, and DFT didn't calculate them, so one may still be lower."]}, "run_times": {"this_property": ["Our DFT code, r²SCAN single point with density of states (26 atoms, 75 k-points, 720-point k-mesh for the density of states): 64 s on 16 vCPUs (AMD EPYC)."]}}